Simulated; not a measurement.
{"formula": "Zr3Mn2Ni", "space_group": "P4/mmm", "property": "magnetocrystalline anisotropy and orbital moments", "method": {"name": "r²SCAN with spin–orbit coupling, in the projected form, by second variation, summed by tetrahedra", "program": "dft", "known_error": "On 20 ferromagnetic metals in our tests, given their measured structures and orders, it had the measured easy direction for 16 and the anisotropy constant within a factor of two for 10, but another order can reverse its sign. r²SCAN has no unique form for spins that can tilt. On 60 random magnets with small cells, in the DFT code but with smearing, older PAW data and coarser k-meshes, the spin–orbit part in its multicollinear form, which we trust less, differed from the projected form's by a median of 21%, and had the other sign for 6. In the projected form, second variation came within 10% of self-consistent runs for 56 of the 58 of those that had both."}, "notes": ["The anisotropy is for 0 K, and includes the dipolar energy. We haven't tested the orbital moments against measurements.", "An element's sites are numbered as they come in the structure.", "The remaining notes are on the crystal's structure and ground state.", "r²SCAN can give a metal moments that are too large, or that the real one lacks, and can choose the wrong order.", "r²SCAN's large moments on Mn made several metals' volumes over 5% too large in our tests."], "caution": "The crystal's structure or ground state is in some doubt; see the notes after the results.", "structure": {"cell": {"a": 3.086, "c": 11.335}, "sites": [["Zr", "1a", 0, 0, 0], ["Zr", "2g", 0, 0, 0.3499], ["Mn", "2h", 0.5, 0.5, 0.1768], ["Ni", "1d", 0.5, 0.5, 0.5]], "relaxed_in": "r²SCAN", "starting_structure": "a guess, made by putting other elements into a known structure and scaling its cell"}, "values": {"anisotropy_constant_MJ_per_m3": 0.2, "anisotropy_energy_meV_per_magnetic_atom": 0.067, "easy_axis": "c", "direction_is_clear_of_the_k_point_error": true, "orbital_moments_μB": {"spins along c": {"Zr2": -0.016, "Mn": -0.002, "Ni": 0.024}, "spins along a": {"Zr2": -0.007, "Mn": 0.002, "Ni": 0.03}}}, "ground_state": {"method": "r²SCAN", "program": "dft", "energy_above_hull_meV_per_atom": 109, "magnetic_order": "antiferromagnetic", "kind_of_order_is_decided_in_this_method": false}, "notes_on_the_results": {"notes": ["In the calculated order, spins are parallel out to 3.09 Å, and opposed in all of the Mn–Mn pairs at 4.01 Å and in none at 4.36 Å. The real crystal's pattern can be another.", "Spin–orbit coupling is added to the collinear state by second variation. In r²SCAN the spin moments within atomic spheres are Zr2 ±0.43, Mn ±3.62, Ni ±0.37 μB. The magnetic atoms are taken to be those of Mn.", "The easy axis is c. Spins at right angles to it, along a, cost 0.067 meV per magnetic atom more, so K = 0.200 MJ/m³, to within about 0.015 from the k-points and how they are summed.", "In meV per magnetic atom, the energy along a less that along c is made of +0.216 from spin–orbit coupling in second variation with smearing, −0.010 from removing the smearing and −0.139 from the dipolar fields between the atoms (without a sample's shape). Half the change in each element's spin–orbit energy is Zr +0.132, Mn +0.045, Ni +0.036. That splits what two elements cause together equally between them, and would add up to the first part if second order were exact.", "Orbital moments are means over a site's atoms, projected on orthogonalised (Löwdin) atomic orbitals, in second variation, and positive where parallel to the atom's spin.", "The dipolar part is summed over the spin density of the run without spin–orbit coupling. It leaves out each atom's field on itself, taking an atom to be all the points that lie nearest to it. With touching spheres as the atoms, it would be −0.141 meV per magnetic atom, in place of −0.139.", "In its projected form, r²SCAN sees the spin density only along the direction that is being tested, so a tilt of the spins away from that direction has no exchange field.", "The finest k-mesh has 1,568 points. The directions' energies are summed on it by tetrahedra, which have no smearing but converge more slowly with the k-mesh. The density, the spin and orbital moments and the elements' shares have a Gaussian smearing of 0.1 eV. The PAW data and the cutoff, of 528 eV, are the defaults of the DFT code.", "The remaining notes are on the crystal's structure and ground state.", "The crystal's relaxation moved far from the starting structure.", "The magnetic order is undecided, since the lowest states are too close to rank with confidence."]}, "run_times": {"this_property": ["r²SCAN single point (12 atoms, 196 k-points, spin-polarised): 32 s on 4 vCPUs (Intel Xeon).", "NumPy and SciPy, dipolar sum over the spin density: 8 s on 4 vCPUs (Intel Xeon).", "r²SCAN single point with force-theorem magnetic anisotropy, continued from the converged state, 2 runs (12 atoms, 196 k-points, spin-polarised): 1.7 min and 4.9 min (1,568-point k-mesh for the non-self-consistent bands) on 4 vCPUs (Intel Xeon).", "Together these used 29 vCPU-minutes."]}}